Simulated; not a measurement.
{"series": "Adsorption of Zr(NMe2)4 on α-Al₂O₃(0001)", "what_changes": "how the surface is ended", "about": "These values are gathered from the members' own records, and the series may have further members that aren't given here. A pair of members is compared in the methods that have both. The methods disagree on it if two put it in opposite orders, each by more than any stated margin, and it's otherwise too close to tell if one is within that margin. Signs are counted likewise. A percentage is null where the mean size is within the margin. Agreement between methods doesn't show that they're right.", "quantities": [{"quantity": "adsorption energy, in eV", "methods_and_checks": ["Plane-wave PAW DFT, with one adsorbate in a periodic slab's cell. A learned potential proposed the poses, r²SCAN+rVV10 relaxed the best, and the other functionals took its lowest structure, which they relaxed again on metals and left as it was elsewhere, so another form may be lower in them. Each value is for the lowest structure found in which the adsorbate stays whole, counted from the clean slab and the free adsorbate, and is negative for binding. A member that reacted in every start, or in effect in its lowest structure, is missing. Reactions weren't searched for and no barrier was calculated, so a member with no remark on a lower product may be only metastable too. Members can also differ in their cell, as each one's coverage shows, and unlike surfaces in their slab's thickness and in how fully they're ended."], "members": [{"member": "bare α-Al₂O₃(0001)", "note": "0.7 per nm²; Zr bonded to the surface's O at 2.37 Å; its class is unchecked against measurements", "r²SCAN+rVV10": -6.4, "rev-vdW-DF2": -5.75, "RPBE-D3": -5.7, "HSE06-D3": -6.64, "ωB97M-V": -6.64}, {"member": "fluorinated α-Al₂O₃(0001), with 15.3 bridging F per nm²", "note": "0.7 per nm²; no bond to the surface; its class is unchecked against measurements", "r²SCAN+rVV10": -0.59, "rev-vdW-DF2": -0.47, "RPBE-D3": -0.63, "HSE06-D3": -0.76, "ωB97M-V": -0.64}, {"member": "hydroxylated α-Al₂O₃(0001), with 15.3 bridging OH per nm²", "note": "0.7 per nm²; Zr bonded to the surface's O at 2.49 Å, hydrogen-bonded; its class is unchecked against measurements", "r²SCAN+rVV10": -1.51, "rev-vdW-DF2": -1.29, "RPBE-D3": -1.55, "HSE06-D3": -1.63, "ωB97M-V": -1.5}], "agreement": {"margin": 0.05, "all methods": {"on_each_member's_sign": {"agree": 3, "disagree": 0}, "on_each_pair's_order": {"agree": 3, "disagree": 0}}, "rev-vdW-DF2 against r²SCAN+rVV10": {"on_each_member's_sign": {"agree": 3, "disagree": 0}, "on_each_pair's_order": {"agree": 3, "disagree": 0}, "mean_difference": 0.33, "mean_absolute_difference_as_percent_of_the_mean_size": 11.6, "mean_absolute_difference_in_changes_between_members_as_percent_of_their_mean_size": 9.1}, "RPBE-D3 against r²SCAN+rVV10": {"on_each_member's_sign": {"agree": 3, "disagree": 0}, "on_each_pair's_order": {"agree": 3, "disagree": 0}, "mean_difference": 0.207, "mean_absolute_difference_as_percent_of_the_mean_size": 9.2, "mean_absolute_difference_in_changes_between_members_as_percent_of_their_mean_size": 12.7}, "HSE06-D3 against r²SCAN+rVV10": {"on_each_member's_sign": {"agree": 3, "disagree": 0}, "on_each_pair's_order": {"agree": 3, "disagree": 0}, "mean_difference": -0.177, "mean_absolute_difference_as_percent_of_the_mean_size": 6.2, "mean_absolute_difference_in_changes_between_members_as_percent_of_their_mean_size": 2.1}, "ωB97M-V against r²SCAN+rVV10": {"on_each_member's_sign": {"agree": 3, "disagree": 0}, "on_each_pair's_order": {"agree": 3, "disagree": 0}, "mean_difference": -0.0933, "mean_absolute_difference_as_percent_of_the_mean_size": 3.5, "mean_absolute_difference_in_changes_between_members_as_percent_of_their_mean_size": 4.3}}}]}